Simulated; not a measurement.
{"formula": "Ag2SiTe3", "space_group": "Cc", "property": "Seebeck coefficient against doping and temperature", "of": {"carriers": "electrons"}, "method": {"name": "Boltzmann equation at a constant relaxation time, on r²SCAN's bands with spin–orbit coupling and without rVV10", "program": "The DFT code and BoltzTraP2 26.3.1", "known_error": "In our tests on 18 doped crystals with gaps under 1 eV in r²SCAN, it missed 76 measured coefficients by 24 μV/K in the median, and nine in ten by under 100."}, "notes": ["BoltzTraP2 interpolated the bands from 312 k-points that symmetry leaves distinct, and misses further points near the edges by about 1 meV.", "The undoped values hang on the gap, and the coefficient above all on the assumption that electrons and holes have the same relaxation time. At 300 and 600 K they hold only for a perfect crystal, since a real one's defects can outnumber so few carriers. At 300 K the coefficient can be tens of μV/K off, since the sums count no state over 18 kT from the Fermi level.", "Each mass is that of one parabolic band with as many electrons and the same conductivity or Seebeck coefficient. Those are of the electrons alone, and count the undoped crystal's own among them.", "The values without an axis are for grains of all orientations side by side. In so low a symmetry the axes are the conductivity's principal ones, which are found anew at each doping and temperature.", "While one sign of carrier conducts, the coefficient depends on how the relaxation time changes with energy, and not on its length. The second set of values has scattering in proportion to the density of states, which in doped crystals missed measurements by more, nearly always falling short, and sometimes had the wrong sign.", "Doping only moves the Fermi level in the static crystal's bands, which is crude at 10²¹ per cm³. Phonon drag and polarons are left out, and whether the crystal can be so doped or so heated isn't calculated.", "The remaining notes are on the crystal's structure and ground state.", "r²SCAN+rVV10 puts Cu's and Ag's filled d levels too high, so such a compound's gap is typically 0.6 to 1.1 eV too narrow, and can close.", "With spin–orbit coupling a gap in r²SCAN+rVV10 is usually too narrow, so it needn't be nearer the real one than the gap without."], "caution": "Some of these results are doubtful; see the notes after them.", "structure": {"cell": {"a": 7.431, "b": 13.48, "c": 7.399, "beta": 105.87}, "sites": [["Ag", "4a", 0, 0.0958, 0], ["Ag", "4a", 0.0325, 0.2654, 0.5385], ["Si", "4a", 0.0421, 0.42, 0.0421], ["Te", "4a", 0.3884, 0.4161, 0.1143], ["Te", "4a", 0.3988, 0.0695, 0.1777], ["Te", "4a", 0.4135, 0.2321, 0.6507]], "relaxed_in": "r²SCAN+rVV10", "starting_structure": "a guess, made by putting other elements into another crystal's structure, and relaxing or resizing it with learned potentials"}, "values": {"net_doping_per_cm3": [1e+18, 1e+19, 1e+20, 1e+21], "seebeck_coefficient_microvolt_per_K": {"300 K": [-226, -87, -86, -41], "600 K": [-373, -214, -152, -69], "900 K": [-262, -332, -209, -89]}, "seebeck_coefficient_with_scattering_by_density_of_states_microvolt_per_K": {"300 K": [-165, -28, 82, -20], "600 K": [-270, -96, 33, 21], "900 K": [-304, -183, -24, 50]}, "seebeck_coefficient_by_axis_microvolt_per_K": {"best conducting": {"300 K": [-228, -90, -96, -42], "600 K": [-380, -224, -168, -71], "900 K": [-249, -347, -224, -91]}, "second": {"300 K": [-226, -86, -80, -44], "600 K": [-377, -216, -143, -72], "900 K": [-308, -328, -199, -91]}, "third": {"300 K": [-222, -80, -68, -33], "600 K": [-355, -191, -123, -57], "900 K": [-237, -299, -178, -78]}}, "conductivity_over_relaxation_time_1e18_per_ohm_m_s": {"300 K": [0.21, 1.6, 6.6, 31], "600 K": [0.13, 1.1, 5.5, 28], "900 K": [0.15, 0.62, 4.4, 24]}, "conductivity_over_relaxation_time_by_axis_1e18_per_ohm_m_s": {"best conducting": {"300 K": [0.28, 2.3, 10, 57], "600 K": [0.18, 1.5, 8.8, 51], "900 K": [0.23, 0.95, 7.1, 44]}, "second": {"300 K": [0.17, 1.3, 5.2, 22], "600 K": [0.11, 0.88, 4.4, 20], "900 K": [0.12, 0.51, 3.5, 18]}, "third": {"300 K": [0.16, 1.2, 4.1, 14], "600 K": [0.095, 0.76, 3.3, 13], "900 K": [0.099, 0.4, 2.5, 11]}}, "undoped_seebeck_coefficient_microvolt_per_K": {"300 K": -530, "600 K": -261, "900 K": -135}, "undoped_seebeck_coefficient_with_scattering_by_density_of_states_microvolt_per_K": {"300 K": -927, "600 K": -479, "900 K": -318}, "undoped_seebeck_coefficient_by_axis_microvolt_per_K": {"best conducting": {"300 K": -346, "600 K": -193, "900 K": -107}, "second": {"300 K": -678, "600 K": -378, "900 K": -209}, "third": {"300 K": -771, "600 K": -282, "900 K": -115}}, "undoped_conductivity_over_relaxation_time_1e18_per_ohm_m_s": {"300 K": 1.2e-05, "600 K": 0.01, "900 K": 0.12}, "undoped_conductivity_over_relaxation_time_by_axis_1e18_per_ohm_m_s": {"best conducting": {"300 K": 1.9e-05, "600 K": 0.015, "900 K": 0.2}, "second": {"300 K": 8.9e-06, "600 K": 0.0075, "900 K": 0.094}, "third": {"300 K": 8.7e-06, "600 K": 0.0073, "900 K": 0.082}}, "undoped_carriers_of_each_sign_per_cm3": {"300 K": 43000000000000.0, "600 K": 5.8e+16, "900 K": 1.3e+18}, "fermi_level_above_the_conduction_band_bottom_eV": {"300 K": [0.0, 0.11, 0.26, 0.42], "600 K": [-0.08, 0.05, 0.21, 0.4], "900 K": [-0.19, -0.06, 0.14, 0.38]}, "conductivity_mass_in_electron_masses": {"300 K": [0.14, 0.18, 0.43, 0.91], "600 K": [0.22, 0.27, 0.51, 1.0], "900 K": [0.44, 0.46, 0.65, 1.2]}, "seebeck_mass_in_electron_masses": {"300 K": [0.12, 0.14, 0.65, 1.4], "600 K": [0.2, 0.25, 0.67, 1.2], "900 K": [0.44, 0.47, 0.75, 1.0]}, "highest_power_factor_over_relaxation_time_1e10_W_per_m_K2_s": {"300 K": 9.2, "600 K": 20, "900 K": 26}, "doping_at_that_power_factor_per_cm3": {"300 K": 4e+20, "600 K": 4e+20, "900 K": 4e+20}, "seebeck_coefficient_at_that_power_factor_microvolt_per_K": {"300 K": -75, "600 K": -115, "900 K": -142}, "with_a_coefficient_of_at_least_100_microvolt_per_K": {"highest_power_factor_over_relaxation_time_1e10_W_per_m_K2_s": {"300 K": 1.3}, "doping_at_that_power_factor_per_cm3": {"300 K": 4e+18}, "seebeck_coefficient_at_that_power_factor_microvolt_per_K": {"300 K": -133}}, "gap_of_these_bands_eV": 0.58}, "ground_state": {"method": "r²SCAN+rVV10", "program": "dft", "energy_above_hull_meV_per_atom": 21, "magnetic_order": "none"}, "notes_on_the_results": {"notes": ["The undoped crystal's own electrons and holes change the coefficient by 10 μV/K or more up to 10¹⁹ per cm³ at 900 K, and the second set's often at heavier doping and lower temperature too. Those values hang on the gap, and on giving electrons and holes the same relaxation time. r²SCAN usually makes a gap too narrow. HSE06 gives these bands a gap of 0.94 eV.", "The bands have a gap of 0.58 eV, against a gap of 0.72 eV without spin–orbit coupling.", "Within 0.3 eV of their bottom, the conduction bands have minima at Γ (one valley), at a point near k = (0.32, 0.98, −0.32) (2 valleys, in one spin–orbit branch, 0.25 eV higher) and at the zone-boundary point k = (0, 1, 0) (one valley, 0.25 eV higher). Here k is in the reciprocal axes of the conventional cell. Valleys with a barrier of under 15 meV between them count as one. Where the coupling parts the spins, a valley that is named for a point may lie beside it.", "The highest power factor is sought among the dopings of 10¹⁷ to 10²¹ per cm³ that give the coefficient the carriers' own sign, and leave the Fermi level within 0.5 eV of the gap. At 300 K its coefficient is under 100 μV/K in size, so the carriers' own conduction of heat would leave a poor thermoelectric.", "The remaining notes are on the crystal's structure and ground state.", "Another structure of this formula, one built by analogy with a form of Ag₂SiS₃, in space group P2_1/c, lies 6 meV per atom below the crystal."]}, "run_times": {"this_property": ["r²SCAN single point, 2 runs (12 atoms): 11 s (3×3×3 k-mesh) and 32 s (5×5×5 k-mesh) on 4 vCPUs (AMD EPYC).", "r²SCAN single point with band energies (12 atoms, 80 k-points, bands at 104 k-points): 28 s on 16 vCPUs (AMD EPYC).", "r²SCAN single point with band energies (12 atoms, 80 k-points, bands at 5 k-points): 22 s on 4 vCPUs (AMD EPYC).", "r²SCAN+SOC single point with band energies, 4 runs (12 atoms, 60 k-points): from 44 s (bands at 26 k-points) to 2.2 min (bands at 139 k-points) on 16 vCPUs (AMD EPYC), summing to 5.2 min.", "BoltzTraP2, band interpolation and Boltzmann transport (12 atoms, 14 bands, 312 irreducible k-points): 15 s on 4 vCPUs (Intel Xeon).", "BoltzTraP2, band interpolation and search for valleys (12 atoms, 14 bands, 312 irreducible k-points): 11 s on 4 vCPUs (Intel Xeon).", "Together these used 96 vCPU-minutes."]}}